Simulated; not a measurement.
{"material": "P4₁2₁2 TeO₂(100) on I-42m Zr₃GeO₈(001)", "family": "junctions of semiconductors and insulators", "design": {"substrate": "Zr3GeO8", "film": "TeO2", "fit": 1}, "method": "One abrupt interface between two stoichiometric slabs in vacuum, at 0 K, with the film strained to the substrate. Each crystal was relaxed beforehand in r²SCAN+rVV10 in VASP. The learned potential PET-MAD ranked its faces and endings, and with D3 chose the arrangement, and but for a ferromagnet set the film's thinning and inner displacements and each slab's far face, which DFT holds as they are. r²SCAN+rVV10 in our DFT code (PAW, 480 eV, dipole correction) relaxed up to 6 Å on each side of the interface, and the same atoms of each slab alone, for up to three pairs of endings. The values are those of the pair with the highest work of separation less what its two cuts cost in the potential. Band edges are those of the unstrained bulk crystals in HSE06, plus any spin–orbit shift from r²SCAN in VASP, lined up by the atoms' potentials in each slab's middle, and followed to the interface along any field there.", "check_against_measurements": {"summary": "The valence offsets were compared with published measurements on 103 pairs, whatever face was measured, and the conduction offsets on 40, many of them derived from measured gaps. They were 0.91 and 0.93 eV off (root mean square). Half of the valence offsets were within 0.38 eV, but 19 missed by over 1 eV, and the worst by 3.9 eV. Sorted afterwards, those with a face that is said to be made neutral by a partly filled plane, or with a warning of a field, did no better than predicting no change, and those with a gap of over 6 eV were about 1.2 eV off. The work and the dipole are unchecked. About a fifth of the library was added after this comparison: most of its magnets, ordered alloys and semimetals, every crystal of over 24 atoms, and those with Pr, Nd or a noble gas.", "properties": {"valence offset": {"bar": "missed, with a mean error in a change of 0.92 eV, against a bar of 0.35 and 1.76 for predicting no change", "least_change_taken_as_resolved": "0.95 eV"}, "conduction offset": {"bar": "missed, with a mean error in a change of 0.70 eV, against a bar of 0.35 and 1.42 for predicting no change", "least_change_taken_as_resolved": "0.95 eV"}}}, "warnings": ["Nothing tests whether the two crystals would react, or whether this interface could be grown. Other faces, endings or oxygen contents can give very different values."], "caution": "Some of these results are doubtful; see the notes after them.", "substrate": {"formula": "Zr3GeO8", "space_group": "I-42m", "lattice_lengths_A": [5.009, 5.009, 10.454], "face": "(001)", "cells_in_the_ending": 1, "outer_planes_before_relaxing": "O₂, Zr₂ at 1.0 Å, O₂ at 1.9 Å, O₂ at 2.6 Å", "hse06_gap_eV": 5.72, "spin_orbit_coupling_included": true, "bare_ionisation_energy_eV": 8.82, "bare_electron_affinity_eV": 3.11}, "film": {"formula": "TeO2", "space_group": "P4_12_12", "lattice_lengths_A": [4.776, 4.776, 7.6], "face": "(100)", "cells_in_the_ending": 1, "outer_planes_before_relaxing": "Te, O at 0.5 Å, O₂ at 1.1 Å, O at 1.6 Å", "hse06_gap_eV": 4.13, "spin_orbit_coupling_included": true, "bare_ionisation_energy_eV": 6.48, "bare_electron_affinity_eV": 2.36}, "fit": "2 cells of TeO₂(100) on 3 of Zr₃GeO₈(001), with [010] along [100], in 75.3 Å² and 240 atoms; the film is strained by +4.9% and −1.1% in the plane and −3.2% along its normal", "values": {"valence_offset_eV": 1.72, "conduction_offset_eV": 0.13, "work_of_separation_J_per_m2": 0.67, "shortest_distance_across_A": 2.25, "interface_dipole_eV": -0.62, "alignment": "between types I and II, as the two conduction edges are nearly level"}, "standard_errors": {"valence_offset_eV": 0.01, "conduction_offset_eV": 0.01, "interface_dipole_eV": 0.07, "shortest_distance_across_A": 0.07}, "definitions": {"valence_offset_eV": "The film's valence edge less the substrate's.", "conduction_offset_eV": "The film's conduction edge less the substrate's.", "work_of_separation_J_per_m2": "The energy to part the interface into two relaxed slabs, with the film still strained.", "shortest_distance_across_A": "The shortest distance between an atom of the substrate and one of the film.", "interface_dipole_eV": "How far joining raises the film's levels against the substrate's, from where a common vacuum level puts them.", "standard_errors": "Rough allowances for tied endings, a field in a slab or charge in r²SCAN's bands. They aren't statistical, and leave out the method's own error."}, "search": ["the learned potential PET-MAD, with D3's dispersion, relaxed 32 placings of 2 pairs of endings, and has a work of separation of 0.78 J/m² for this one", "Zr₃GeO₈ ends, before relaxing and in one cell of its face, in O₂, Zr₂ at 1.0 Å, O₂ at 1.9 Å, O₂ at 2.6 Å", "TeO₂ ends, before relaxing and in one cell of its face, in Te, O at 0.5 Å, O₂ at 1.1 Å, O at 1.6 Å"], "other_endings": ["in the same DFT with Zr₃GeO₈ ending in O₂, ZrGe at 0.9 Å, O₂ at 1.9 Å, O₂ at 2.6 Å, which ranks 0.00 J/m² behind: valence offset +1.69 eV, conduction offset +0.10 eV, dipole −0.48 eV and work of separation 0.67 J/m²", "another pair of endings ties with the first, in this ranking or in the potential's alone, so its values could have come first"], "bonding": "shortest distance across 2.25 Å (O–Zr, the film's atom first); contacts within 1.17 times their covalent radii and 0.7 Å of both atoms' shortest: O–Zr 5.3 per nm² at 2.25–2.57 Å, Te–O 1.3 per nm² at 2.33 Å", "structure": {"cell_A": [[5.009, 0.0, 0.0], [0.0, 15.027, 0.0], [0.0, 0.0, 53.76]], "symbols": "O O Zr Ge O O O O Zr Zr O O O O Zr Ge O O O O Zr Zr O O O O Zr Ge O O O O Zr Zr O O O O Zr Ge O O O O Zr Zr O O O O Zr Ge O O O O Zr Zr O O O O Zr Ge O O O O Zr Zr O O O O Zr Ge O O O O Zr Zr O O O O Zr Ge O O O O Zr Zr O O O O Zr Ge O O O O Zr Zr O O O O Zr Ge O O O O Zr Zr O O O O Zr Ge O O O O Zr Zr O O O O Zr Ge O O O O Zr Zr O O Te O O O O Te Te O O O O Te Te O O O O Te Te O O O O Te Te O O O O Te Te O O O O Te Te O O O O Te Te O O O O Te Te O O O O Te Te O O O O Te Te O O O O Te Te O O O O Te Te O O O O Te Te O O O O Te Te O O O O Te Te O O O O Te", "substrate_atoms": 144, "positions_from_the_learned_potential_A": [[3.66, 3.67, 6.96], [1.33, 1.34, 6.96], [5.0, 0.0, 7.9], [2.5, 2.51, 7.67], [3.58, 1.42, 8.63], [1.42, 3.58, 8.63], [0.96, 0.97, 9.56], [4.04, 4.04, 9.56], [5.01, 2.51, 10.45], [2.5, 0.0, 10.45], [3.48, 1.53, 11.38], [1.53, 3.48, 11.38], [1.07, 1.07, 12.15], [3.94, 3.94, 12.15], [2.5, 2.5, 13.08], [0.0, 0.0, 13.08], [1.07, 3.94, 14.02], [3.94, 1.07, 14.02], [3.49, 3.49, 14.74], [1.52, 1.52, 14.74], [2.5, 0.0, 15.7], [0.0, 2.5, 15.7], [0.99, 4.02, 16.65], [4.02, 0.99, 16.65], [3.57, 3.57, 17.37], [1.44, 1.44, 17.37], [0.0, 0.0, 18.31], [2.5, 2.5, 18.31], [3.57, 1.44, 19.25], [1.44, 3.57, 19.25], [0.99, 0.99, 19.97], [4.02, 4.02, 19.97], [0.0, 2.5, 20.92], [2.5, 0.0, 20.92], [3.53, 1.5, 21.9], [1.56, 3.46, 21.88], [1.11, 1.05, 22.66], [4.0, 3.9, 22.65], [2.59, 2.44, 23.56], [4.97, 15.01, 23.51], [1.23, 3.96, 24.46], [4.01, 1.06, 24.53], [3.69, 3.47, 25.32], [1.64, 1.5, 25.25], [2.73, 0.22, 26.41], [0.31, 2.6, 26.25], [1.28, 4.11, 27.13], [4.16, 1.33, 27.25], [3.66, 8.68, 6.96], [1.33, 6.35, 6.96], [5.0, 5.01, 7.9], [2.5, 7.51, 7.67], [3.58, 6.43, 8.63], [1.42, 8.59, 8.63], [0.96, 5.97, 9.56], [4.04, 9.05, 9.56], [5.01, 7.52, 10.45], [2.5, 5.01, 10.45], [3.48, 6.54, 11.38], [1.53, 8.49, 11.38], [1.07, 6.08, 12.15], [3.94, 8.95, 12.15], [2.5, 7.51, 13.08], [0.0, 5.01, 13.08], [1.07, 8.95, 14.02], [3.94, 6.08, 14.02], [3.49, 8.5, 14.74], [1.52, 6.53, 14.74], [2.5, 5.01, 15.7], [0.0, 7.51, 15.7], [0.99, 9.03, 16.65], [4.02, 5.99, 16.65], [3.57, 8.58, 17.37], [1.44, 6.44, 17.37], [0.0, 5.01, 18.31], [2.5, 7.51, 18.31], [3.57, 6.44, 19.25], [1.44, 8.58, 19.25], [0.99, 5.99, 19.97], [4.02, 9.03, 19.97], [0.0, 7.51, 20.92], [2.5, 5.01, 20.92], [3.51, 6.52, 21.89], [1.52, 8.49, 21.88], [1.12, 6.07, 22.6], [3.93, 8.96, 22.62], [2.52, 7.52, 23.5], [0.08, 4.97, 23.52], [1.05, 8.98, 24.44], [4.02, 6.07, 24.43], [3.51, 8.5, 25.23], [1.58, 6.55, 25.2], [2.64, 5.01, 26.0], [0.05, 7.53, 26.06], [1.16, 8.81, 27.12], [3.96, 6.17, 27.1], [3.66, 13.69, 6.96], [1.33, 11.36, 6.96], [5.0, 10.02, 7.9], [2.5, 12.52, 7.67], [3.58, 11.44, 8.63], [1.42, 13.6, 8.63], [0.96, 10.98, 9.56], [4.04, 14.06, 9.56], [5.01, 12.52, 10.45], [2.5, 10.02, 10.45], [3.48, 11.55, 11.38], [1.53, 13.5, 11.38], [1.07, 11.09, 12.15], [3.94, 13.96, 12.15], [2.5, 12.52, 13.08], [0.0, 10.02, 13.08], [1.07, 13.96, 14.02], [3.94, 11.09, 14.02], [3.49, 13.51, 14.74], [1.52, 11.54, 14.74], [2.5, 10.02, 15.7], [0.0, 12.52, 15.7], [0.99, 14.04, 16.65], [4.02, 11.0, 16.65], [3.57, 13.59, 17.37], [1.44, 11.45, 17.37], [0.0, 10.02, 18.31], [2.5, 12.52, 18.31], [3.57, 11.45, 19.25], [1.44, 13.59, 19.25], [0.99, 11.0, 19.97], [4.02, 14.04, 19.97], [0.0, 12.52, 20.92], [2.5, 10.02, 20.92], [3.46, 11.55, 21.89], [1.47, 13.53, 21.88], [1.03, 11.12, 22.65], [3.84, 13.99, 22.59], [2.41, 12.58, 23.56], [4.95, 10.07, 23.55], [0.82, 13.78, 24.42], [3.85, 11.12, 24.49], [3.29, 13.6, 25.23], [1.38, 11.54, 25.38], [2.4, 9.98, 26.07], [4.81, 12.64, 26.11], [1.03, 14.05, 27.13], [3.69, 11.14, 27.14], [2.25, 2.23, 46.8], [0.81, 10.91, 46.54], [4.14, 13.07, 45.9], [1.64, 0.65, 46.02], [3.41, 10.2, 45.34], [4.69, 11.69, 44.85], [4.95, 0.15, 44.67], [1.01, 13.78, 43.97], [3.04, 11.99, 43.55], [0.54, 1.57, 43.52], [3.53, 14.84, 43.16], [2.49, 13.41, 42.44], [2.16, 2.14, 42.32], [1.09, 11.09, 41.68], [4.19, 13.0, 41.27], [1.69, 0.73, 41.13], [3.64, 10.12, 40.78], [4.69, 11.56, 40.14], [5.0, 0.29, 39.94], [1.03, 13.87, 39.31], [2.98, 12.01, 38.96], [0.48, 1.74, 38.82], [3.53, 14.9, 38.46], [2.49, 13.45, 37.82], [2.18, 2.18, 37.64], [1.13, 11.14, 37.01], [4.19, 13.0, 36.65], [1.69, 0.73, 36.5], [3.64, 10.12, 36.16], [4.69, 11.56, 35.52], [5.0, 0.29, 35.32], [1.03, 13.87, 34.68], [2.98, 12.01, 34.33], [0.48, 1.74, 34.2], [3.54, 14.9, 33.87], [2.6, 13.45, 33.13], [1.76, 2.02, 32.34], [1.33, 11.19, 32.46], [4.26, 12.96, 32.11], [0.86, 1.29, 30.82], [3.91, 10.15, 31.92], [4.89, 11.51, 30.95], [0.53, 0.24, 29.01], [1.8, 13.95, 29.71], [3.12, 11.6, 29.95], [1.68, 1.35, 28.01], [3.65, 13.62, 27.81], [2.32, 12.44, 28.49], [2.25, 9.75, 46.8], [0.81, 3.39, 46.54], [4.14, 5.55, 45.9], [1.64, 8.17, 46.02], [3.41, 2.69, 45.34], [4.69, 4.17, 44.85], [4.95, 7.66, 44.67], [1.01, 6.26, 43.97], [3.04, 4.48, 43.55], [0.54, 9.09, 43.52], [3.53, 7.32, 43.16], [2.49, 5.9, 42.44], [2.16, 9.65, 42.32], [1.09, 3.57, 41.68], [4.19, 5.49, 41.27], [1.69, 8.24, 41.13], [3.64, 2.61, 40.78], [4.69, 4.05, 40.14], [5.0, 7.8, 39.94], [1.03, 6.35, 39.31], [2.98, 4.5, 38.96], [0.48, 9.25, 38.82], [3.53, 7.39, 38.46], [2.49, 5.94, 37.82], [2.18, 9.69, 37.64], [1.13, 3.62, 37.01], [4.19, 5.49, 36.65], [1.69, 8.24, 36.5], [3.64, 2.61, 36.16], [4.69, 4.05, 35.52], [5.0, 7.8, 35.32], [1.03, 6.35, 34.68], [2.98, 4.5, 34.33], [0.48, 9.25, 34.2], [3.55, 7.33, 33.86], [2.47, 5.91, 33.19], [2.3, 9.74, 33.19], [0.82, 3.64, 32.29], [4.15, 5.54, 31.99], [1.77, 8.36, 31.98], [3.28, 2.83, 31.2], [4.48, 4.2, 30.71], [4.9, 8.19, 30.98], [0.91, 6.7, 30.15], [2.94, 5.01, 29.58], [0.46, 9.64, 29.96], [3.49, 7.94, 29.37], [2.31, 6.62, 28.8]], "relaxed_positions_A": [[3.66, 3.67, 6.96], [1.33, 1.34, 6.96], [5.0, 0.0, 7.9], [2.5, 2.51, 7.67], [3.58, 1.42, 8.63], [1.42, 3.58, 8.63], [0.96, 0.97, 9.56], [4.04, 4.04, 9.56], [5.01, 2.51, 10.45], [2.5, 0.0, 10.45], [3.48, 1.53, 11.38], [1.53, 3.48, 11.38], [1.07, 1.07, 12.15], [3.94, 3.94, 12.15], [2.5, 2.5, 13.08], [0.0, 0.0, 13.08], [1.07, 3.94, 14.02], [3.94, 1.07, 14.02], [3.49, 3.49, 14.74], [1.52, 1.52, 14.74], [2.5, 0.0, 15.7], [0.0, 2.5, 15.7], [0.99, 4.02, 16.65], [4.02, 0.99, 16.65], [3.57, 3.57, 17.37], [1.44, 1.44, 17.37], [0.0, 0.0, 18.31], [2.5, 2.5, 18.31], [3.57, 1.44, 19.25], [1.44, 3.57, 19.25], [0.99, 0.99, 19.97], [4.02, 4.02, 19.97], [0.0, 2.5, 20.92], [2.5, 0.0, 20.92], [3.53, 1.5, 21.89], [1.57, 3.46, 21.86], [1.12, 1.03, 22.64], [4.0, 3.9, 22.63], [2.6, 2.44, 23.58], [4.97, 15.01, 23.51], [1.22, 3.94, 24.44], [4.04, 1.09, 24.51], [3.68, 3.48, 25.29], [1.65, 1.48, 25.27], [2.68, 0.17, 26.46], [0.26, 2.55, 26.25], [1.27, 4.06, 27.1], [4.08, 1.35, 27.25], [3.66, 8.68, 6.96], [1.33, 6.35, 6.96], [5.0, 5.01, 7.9], [2.5, 7.51, 7.67], [3.58, 6.43, 8.63], [1.42, 8.59, 8.63], [0.96, 5.97, 9.56], [4.04, 9.05, 9.56], [5.01, 7.52, 10.45], [2.5, 5.01, 10.45], [3.48, 6.54, 11.38], [1.53, 8.49, 11.38], [1.07, 6.08, 12.15], [3.94, 8.95, 12.15], [2.5, 7.51, 13.08], [0.0, 5.01, 13.08], [1.07, 8.95, 14.02], [3.94, 6.08, 14.02], [3.49, 8.5, 14.74], [1.52, 6.53, 14.74], [2.5, 5.01, 15.7], [0.0, 7.51, 15.7], [0.99, 9.03, 16.65], [4.02, 5.99, 16.65], [3.57, 8.58, 17.37], [1.44, 6.44, 17.37], [0.0, 5.01, 18.31], [2.5, 7.51, 18.31], [3.57, 6.44, 19.25], [1.44, 8.58, 19.25], [0.99, 5.99, 19.97], [4.02, 9.03, 19.97], [0.0, 7.51, 20.92], [2.5, 5.01, 20.92], [3.51, 6.52, 21.87], [1.52, 8.49, 21.87], [1.12, 6.06, 22.59], [3.93, 8.96, 22.61], [2.53, 7.51, 23.51], [0.08, 4.96, 23.53], [1.04, 8.96, 24.43], [4.01, 6.07, 24.41], [3.5, 8.5, 25.23], [1.57, 6.53, 25.19], [2.63, 5.0, 26.03], [0.04, 7.51, 26.06], [1.16, 8.79, 27.1], [3.97, 6.14, 27.07], [3.66, 13.69, 6.96], [1.33, 11.36, 6.96], [5.0, 10.02, 7.9], [2.5, 12.52, 7.67], [3.58, 11.44, 8.63], [1.42, 13.6, 8.63], [0.96, 10.98, 9.56], [4.04, 14.06, 9.56], [5.01, 12.52, 10.45], [2.5, 10.02, 10.45], [3.48, 11.55, 11.38], [1.53, 13.5, 11.38], [1.07, 11.09, 12.15], [3.94, 13.96, 12.15], [2.5, 12.52, 13.08], [0.0, 10.02, 13.08], [1.07, 13.96, 14.02], [3.94, 11.09, 14.02], [3.49, 13.51, 14.74], [1.52, 11.54, 14.74], [2.5, 10.02, 15.7], [0.0, 12.52, 15.7], [0.99, 14.04, 16.65], [4.02, 11.0, 16.65], [3.57, 13.59, 17.37], [1.44, 11.45, 17.37], [0.0, 10.02, 18.31], [2.5, 12.52, 18.31], [3.57, 11.45, 19.25], [1.44, 13.59, 19.25], [0.99, 11.0, 19.97], [4.02, 14.04, 19.97], [0.0, 12.52, 20.92], [2.5, 10.02, 20.92], [3.46, 11.55, 21.87], [1.48, 13.52, 21.86], [1.03, 11.1, 22.63], [3.84, 14.0, 22.58], [2.41, 12.58, 23.57], [4.95, 10.06, 23.55], [0.83, 13.77, 24.39], [3.83, 11.1, 24.47], [3.31, 13.61, 25.21], [1.37, 11.51, 25.34], [2.4, 9.98, 26.08], [4.82, 12.65, 26.11], [1.09, 13.93, 27.05], [3.66, 11.16, 27.14], [2.28, 2.32, 46.82], [0.84, 11.0, 46.56], [4.17, 13.16, 45.92], [1.68, 0.74, 46.04], [3.44, 10.29, 45.36], [4.72, 11.77, 44.87], [4.98, 0.24, 44.69], [1.05, 13.87, 44.0], [3.07, 12.08, 43.57], [0.57, 1.66, 43.54], [3.56, 14.92, 43.18], [2.52, 13.5, 42.46], [2.19, 2.23, 42.34], [1.13, 11.18, 41.71], [4.22, 13.09, 41.29], [1.72, 0.82, 41.15], [3.67, 10.21, 40.8], [4.72, 11.65, 40.16], [5.03, 0.37, 39.97], [1.07, 13.95, 39.33], [3.02, 12.1, 38.98], [0.51, 1.83, 38.84], [3.56, 14.99, 38.48], [2.52, 13.54, 37.84], [2.21, 2.26, 37.66], [1.16, 11.22, 37.03], [4.22, 13.09, 36.67], [1.72, 0.82, 36.52], [3.67, 10.21, 36.18], [4.72, 11.65, 35.54], [5.03, 0.37, 35.34], [1.07, 13.95, 34.7], [3.02, 12.1, 34.35], [0.51, 1.83, 34.22], [3.59, 14.99, 33.86], [2.62, 13.53, 33.17], [1.85, 2.14, 32.51], [1.35, 11.26, 32.47], [4.27, 13.05, 32.11], [0.99, 1.36, 30.91], [3.94, 10.23, 31.94], [4.91, 11.59, 31.0], [0.55, 0.36, 29.29], [1.79, 14.0, 29.74], [3.15, 11.68, 29.98], [1.59, 1.31, 28.06], [3.65, 13.63, 27.83], [2.31, 12.47, 28.53], [2.28, 9.84, 46.82], [0.84, 3.48, 46.56], [4.17, 5.64, 45.92], [1.68, 8.26, 46.04], [3.44, 2.78, 45.36], [4.72, 4.26, 44.87], [4.98, 7.75, 44.69], [1.05, 6.35, 44.0], [3.07, 4.56, 43.57], [0.57, 9.17, 43.54], [3.56, 7.41, 43.18], [2.52, 5.99, 42.46], [2.19, 9.74, 42.34], [1.13, 3.66, 41.71], [4.22, 5.58, 41.29], [1.72, 8.33, 41.15], [3.67, 2.69, 40.8], [4.72, 4.14, 40.16], [5.03, 7.89, 39.97], [1.07, 6.44, 39.33], [3.02, 4.59, 38.98], [0.51, 9.34, 38.84], [3.56, 7.48, 38.48], [2.52, 6.02, 37.84], [2.21, 9.78, 37.66], [1.16, 3.71, 37.03], [4.22, 5.58, 36.67], [1.72, 8.33, 36.52], [3.67, 2.69, 36.18], [4.72, 4.14, 35.54], [5.03, 7.89, 35.34], [1.07, 6.44, 34.7], [3.02, 4.59, 34.35], [0.51, 9.34, 34.22], [3.56, 7.43, 33.87], [2.49, 6.0, 33.24], [2.31, 9.81, 33.24], [0.91, 3.72, 32.34], [4.19, 5.63, 32.02], [1.76, 8.47, 32.0], [3.37, 2.9, 31.34], [4.51, 4.28, 30.78], [4.93, 8.28, 31.0], [0.94, 6.77, 30.19], [2.96, 5.02, 29.63], [0.47, 9.69, 29.95], [3.51, 7.93, 29.34], [2.32, 6.61, 28.86]], "largest_force_eV_per_A": 0.2}, "notes_on_the_results": {"known_limit": "An outer plane is only partly filled on TeO₂(100) (which keeps Te of a plane of Te₂). Such a face's bare levels may be far from a real surface's, and so may the line-up where the crystals hardly bond. The comparison with measurements didn't count these among its partly filled polar planes. The crystals have begun to react or mix, which the values include, where atoms have lost at least half of their shortest bonds to their own crystal and are bonded to the other: 1 O of TeO₂ (from Te to Zr). Where a line on other endings gives only their values, their warnings weren't printed. Such an ending may have a field, charge in its bands, next to no gap or rearranged atoms, as about half of those in a test of junctions did. Our DFT code often warns that a k-mesh, which is shifted off Γ, lacks the crystal's symmetry. For 107 bulk crystals with that warning, the HSE06 gaps were within 0.1 eV of VASP's. Its effect on the slabs is untested.", "warnings": ["The interface has rearranged, moving an atom of O in TeO₂ by 2.0 Å. The work includes that, and another search could end elsewhere."]}, "run_times": ["structure search with the learned potential PET-MAD and D3 (240 atoms): 1,386 s on 16 vCPUs (AMD EPYC).", "r²SCAN+rVV10 potentials and edges of a bulk crystal in our DFT code, 2 runs (12 atoms): 5 to 9 s each on 16 vCPUs (AMD EPYC, Intel Xeon).", "HSE06 band edges of a bulk crystal in our DFT code, 2 runs (12 atoms): 10 to 13 s each on 16 vCPUs (AMD EPYC).", "r²SCAN+rVV10 relaxation of a slab in our DFT code, 5 runs (96 to 240 atoms): 89 to 2,106 s each on 16 vCPUs (AMD EPYC, Intel Xeon).", "r²SCAN+rVV10 single point of a slab in our DFT code, 5 runs (96 to 240 atoms): 36 to 338 s each on 16 vCPUs (AMD EPYC, Intel Xeon)."]}